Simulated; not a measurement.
{"formula": "Na2Ga2SiS6", "space_group": "Fdd2", "property": "band gap", "method": {"name": "HSE06, without phonons or spin–orbit coupling, but for the values that name the coupling", "program": "dft", "known_error": "In our tests on crystals other than halides to which it gave 4 to 6 eV, HSE06 missed 14 measured band gaps by 0.4 eV on average, nearly always too narrow, and 28 edges of absorption by as much, either way."}, "structure": {"cell": {"a": 12.517, "b": 22.257, "c": 7.327}, "sites": [["Na", "16b", 0.0839, 0.209, 0], ["Ga", "16b", 0.1052, 0.1183, 0.5372], ["Si", "8a", 0, 0, 0.2518], ["S", "16b", 0.0514, 0.4278, 0.584], ["S", "16b", 0.0692, 0.3594, 0.0683], ["S", "16b", 0.1161, 0.2739, 0.6671]], "relaxed_in": "r²SCAN", "starting_structure": "a guess, made by putting other elements into another crystal's structure, and relaxing or resizing it with learned potentials"}, "values": {"band_gap_eV": 4.02, "gap_type": "direct", "valence_top_at": "Γ", "conduction_bottom_at": "Γ", "least_direct_gap_eV": 4.02, "band_gap_with_spin_orbit_eV": 4.02}, "measured": ["Measured: band gap 3.93 eV (orthorhombic)."], "ground_state": {"method": "r²SCAN", "program": "dft", "energy_above_hull_meV_per_atom": 0, "band_gap_eV": 3.4, "magnetic_order": "none"}, "notes_on_the_results": {"notes": ["Spin–orbit coupling doesn't change the gap in r²SCAN on this structure, and so is taken not to change HSE06's."]}, "run_times": {"this_property": ["HSE06 single point with band energies (22 atoms, 15 k-points, bands at 5 k-points): 75 s on 16 vCPUs (Intel Xeon).", "r²SCAN+SOC single point with band energies (22 atoms, 20 k-points, with a search for the band edges over many further k-points): 1.7 min on 16 vCPUs (Intel Xeon).", "Together these used 48 vCPU-minutes.", "Of these, the runs added for a study of the band edges with spin–orbit coupling (methods run: r²SCAN+SOC) used 28 vCPU-minutes.", "A calculation may also rest on runs that weren't added for it."]}}